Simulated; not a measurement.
{"material": "R-3c Ti₂O₃(0001) on Fm-3m PbS(111)", "family": "metals on semiconductors and insulators", "design": {"substrate": "PbS", "film": "Ti2O3", "fit": 1}, "method": "One abrupt interface between two stoichiometric slabs in vacuum, at 0 K, with the film strained to the substrate. Indices are on the axes of each space group's standard setting. Each crystal was relaxed beforehand in r²SCAN+rVV10 in VASP. The learned potential PET-MAD ranked its faces and endings, and with D3 chose the arrangement, and but for magnetic metals and some other magnets set the film's thinning and inner displacements and each slab's far face, which DFT holds as they are. r²SCAN+rVV10 in our DFT code (PAW, 480 eV, dipole correction) relaxed up to 6 Å on each side of the interface, and the same atoms of each slab alone, for up to three pairs of endings. The values are those of the pair with the highest work of separation less the cost of its two cuts, which is the potential's less what the bare slabs gain in DFT. Band edges are those of the unstrained bulk crystals in HSE06, plus any spin–orbit shift, lined up by the atoms' potentials in each slab's middle, and followed to the interface along any field there. The spin–orbit shifts of PbS are HSE06's own, on that build. They're how far the whole zone's edges move, against the mean potential, when the coupling is turned on.", "check_against_measurements": {"summary": "The barriers were compared with published measurements on 249 pairs, whatever face was measured and with a pair's two barriers related by its measured gap, and were 0.45 eV off for electrons and 0.53 for holes (root mean square), with the largest misses on wide gaps. Their differences between two substrates under one metal beat predicting none, though for electrons only narrowly without the gaps of over 5 eV, but those between two metals on one substrate didn't: they were 0.44 eV off against 0.38, though 70% of those measured at 0.2 eV or more had the right sign. The works were compared with those of 62 pairs, mostly from liquid drops on ceramics or glass and then raised by 28% (the median by which the solid metals' calculated surface energies exceed their liquids' measured surface tensions), and were 0.76 J/m² too high on average, most of all on nitrides, SiC and diamond, and their differences were worse than predicting none (1.04 against 0.54 J/m²). The dipole is unchecked. Where two metals' barriers were calculated to differ by 0.65 eV or more, the measured difference was typically a third of that, so a ranking of metals is the calculation's, and may not hold in real contacts. The 25 electron barriers that were calculated at 0.6 eV or less, with 1.5 eV or more for holes, were 0.5 eV too low on average. About a fifth of the library was added after this comparison: most of its magnets, ordered alloys and semimetals, every crystal of over 24 atoms, and those with Pr, Nd or a noble gas. Eleven electron barriers with those metals, seven of them Cr's, were then 0.77 eV off, or 0.43 without Cr on BN, which was 2.2 eV too low. Three more were stopped unfinished.", "properties": {"electron barrier": {"bar": "missed, with an error in a change of substrate of 0.63 eV, against a bar of 0.40 and 1.31 for predicting no change", "least_change_taken_as_resolved": "0.65 eV"}, "hole barrier": {"bar": "missed, with an error in a change of substrate of 0.80 eV, against a bar of 0.40 and 1.71 for predicting no change", "least_change_taken_as_resolved": "0.8 eV"}}, "failed": {"a barrier's change between two metals on one substrate": "an error of 0.44 eV, against a bar of 0.40 and 0.38 for predicting no change", "work of separation": "an error in a change of 1.04 J/m², against a bar of 0.45 and 0.54 for predicting no change"}}, "known_limit": "Against measurements of liquid metals on crystals with a gap, this method's works of separation did worse than predicting no change. They are those of ideal, clean faces, and can be many times the measured ones, above all on diamond, SiC and nitrides. Our DFT code often warns that a k-mesh, which is shifted off Γ, lacks the crystal's symmetry. For 107 bulk crystals with that warning, the HSE06 gaps were within 0.1 eV of VASP's. Its effect on the slabs is untested.", "warnings": ["Nothing tests how far the two crystals would react in time, or whether this interface could be grown. Other faces, endings or oxygen contents can give very different values."], "caution": "Some of these results are doubtful; see the notes after them.", "substrate": {"formula": "PbS", "space_group": "Fm-3m", "lattice_lengths_A": [5.944, 5.944, 5.944], "face": "(111)", "cells_in_the_ending": 2, "outer_planes_before_relaxing": "Pb, S₂ at 1.7 Å", "on_the_relaxed_bare_face": "each element's outermost atom lies at a depth of 0.0 Å for Pb and 1.3 Å for S", "hse06_gap_eV": 0.3, "r2scan_rvv10_gap_without_spin_orbit_coupling_eV": 0.59, "spin_orbit_coupling_included": true, "bare_ionisation_energy_eV": 4.02, "bare_electron_affinity_eV": 3.71}, "film": {"formula": "Ti2O3", "space_group": "R-3c", "lattice_lengths_A": [5.09, 5.09, 13.769], "face": "(0001)", "cells_in_the_ending": 1, "outer_planes_before_relaxing": "Ti, O₃ at 1.0 Å, Ti at 2.0 Å, Ti at 2.3 Å", "on_the_relaxed_bare_face": "each element's outermost atom lies at a depth of 0.0 Å for Ti and 0.6 Å for O", "note": "The lattice lengths are the unstrained crystal's, and the bare levels the strained film's.", "bare_work_function_eV": 3.56}, "fit": "3 cells of Ti₂O₃(0001) on 4 of PbS(111), with [01-10] along [01-1], in 61.2 Å² and 146 atoms; the film is strained by −4.7% and −4.7% in the plane and +6.1% along its normal", "values": {"electron_barrier_eV": null, "hole_barrier_eV": null, "work_of_separation_J_per_m2": null, "shortest_distance_across_A": 2.27, "interface_dipole_eV": null}, "standard_errors": {"electron_barrier_eV": null, "hole_barrier_eV": null, "interface_dipole_eV": null}, "definitions": {"electron_barrier_eV": "The substrate's conduction edge less the Fermi level.", "hole_barrier_eV": "The Fermi level less the substrate's valence edge.", "work_of_separation_J_per_m2": "The energy to part the interface into two relaxed slabs, with the film still strained.", "shortest_distance_across_A": "The shortest distance between an atom of the substrate and one of the film.", "interface_dipole_eV": "How far joining raises the film's levels against the substrate's, from where a common vacuum level puts them.", "standard_errors": "Rough allowances for tied endings, a field in a slab, charge in r²SCAN's bands or a semimetal's gap on the k-mesh. They aren't statistical, and leave out the method's own error."}, "search": ["PbS(111) is made neutral by a partly filled outer plane, and ends, before relaxing and in 2 cells of its face, in Pb, S₂ at 1.7 Å", "Ti₂O₃ ends, before relaxing and in one cell of its face, in Ti, O₃ at 1.0 Å, Ti at 2.0 Å, Ti at 2.3 Å"], "other_endings": [], "bonding": "shortest distance across 2.27 Å (Ti–S, the film's atom first); contacts within 1.17 times their covalent radii and 0.7 Å of both atoms' shortest: Ti–S 4.9 per nm² at 2.27–2.29 Å", "structure": {"cell_A": [[4.203, 7.28, 0.0], [-8.407, 0.0, 0.0], [0.0, 0.0, 53.76]], "symbols": "Pb S S Pb Pb S S Pb Pb S S Pb Pb S S Pb Pb S S Pb Pb S S Pb Pb S S Pb Pb S S Pb Pb S S Pb Pb S S Pb Pb S S Pb Pb S S Pb Pb S S Pb Pb S S Pb Ti O O O Ti Ti O O O Ti Ti O O O Ti Ti O O O Ti Ti O O O Ti Ti O O O Ti Ti O O O Ti Ti O O O Ti Ti O O O Ti Ti O O O Ti Ti O O O Ti Ti O O O Ti Ti O O O Ti Ti O O O Ti Ti O O O Ti Ti O O O Ti Ti O O O Ti Ti O O O Ti", "substrate_atoms": 56, "positions_from_the_learned_potential_A": [[-2.1, 6.24, 7.38], [-4.2, 5.03, 8.7], [-2.11, 1.09, 8.9], [-4.21, 0.05, 10.54], [-2.1, 3.64, 10.54], [-2.1, 5.99, 12.31], [-4.2, 2.51, 12.21], [-2.1, 1.21, 13.99], [-4.2, 4.85, 13.99], [-4.2, 0.0, 15.7], [-2.1, 3.64, 15.7], [-4.2, 2.43, 17.42], [-2.1, 6.07, 17.42], [-2.1, 1.21, 19.14], [-4.2, 4.85, 19.14], [-2.1, 3.64, 20.85], [0.0, 0.0, 20.85], [-4.2, 2.43, 22.57], [-2.1, 6.07, 22.57], [-4.2, 4.85, 24.28], [-2.1, 1.21, 24.28], [-2.2, 3.78, 26.29], [-4.2, 7.26, 25.76], [-1.91, 6.19, 27.82], [-4.32, 2.87, 28.25], [-2.99, 4.37, 30.59], [-2.33, 0.04, 30.65], [-0.93, 2.44, 30.6], [2.11, 6.24, 7.38], [0.0, 5.03, 8.7], [-6.31, 1.09, 8.9], [-0.0, 0.05, 10.54], [-6.3, 3.64, 10.54], [2.1, 5.99, 12.31], [0.0, 2.51, 12.21], [-6.3, 1.21, 13.99], [0.0, 4.85, 13.99], [0.0, 0.0, 15.7], [2.1, 3.64, 15.7], [-0.0, 2.43, 17.42], [2.1, 6.07, 17.42], [-6.3, 1.21, 19.14], [0.0, 4.85, 19.14], [2.1, 3.64, 20.85], [-4.2, 0.0, 20.85], [-0.0, 2.43, 22.57], [2.1, 6.07, 22.57], [-0.0, 4.85, 24.28], [-6.3, 1.21, 24.28], [-6.21, 3.68, 26.07], [-0.05, 7.2, 26.01], [2.19, 5.99, 27.68], [-0.09, 2.48, 27.56], [0.09, 4.81, 29.03], [-6.34, 1.55, 30.55], [2.5, 4.44, 30.59], [-3.78, 6.58, 46.38], [0.45, 2.48, 45.74], [-6.55, 0.16, 45.74], [-5.24, 2.53, 45.74], [-5.18, 4.14, 44.59], [-6.59, 1.73, 44.49], [0.39, 0.95, 43.31], [3.2, 5.72, 43.32], [-2.34, 5.77, 43.32], [-3.78, 6.57, 42.22], [-5.19, 4.15, 41.99], [-0.91, 0.07, 40.88], [-3.78, 5.04, 40.88], [-6.65, 0.07, 40.88], [-6.58, 1.72, 39.8], [-3.78, 6.58, 39.54], [-5.25, 0.95, 38.45], [1.82, 3.26, 38.45], [0.49, 0.95, 38.45], [-5.19, 4.16, 37.35], [-6.59, 1.71, 37.11], [-6.53, 0.05, 36.0], [-0.93, 0.15, 36.05], [-3.84, 4.95, 36.01], [-3.78, 6.6, 34.83], [-5.16, 4.14, 34.74], [-2.38, 5.79, 33.63], [0.45, 0.89, 33.58], [3.29, 5.79, 33.62], [-6.5, 1.7, 32.83], [-3.78, 1.73, 46.38], [-3.75, 4.91, 45.74], [-2.35, 2.59, 45.74], [-1.04, 4.95, 45.74], [-0.97, 6.57, 44.59], [-2.38, 4.15, 44.49], [-3.81, 3.38, 43.31], [-5.2, 0.87, 43.32], [-2.34, 0.92, 43.32], [-3.78, 1.72, 42.22], [-0.98, 6.58, 41.99], [-5.12, 2.5, 40.88], [-3.78, 0.18, 40.88], [-2.45, 2.5, 40.88], [-2.38, 4.15, 39.8], [-3.78, 1.72, 39.54], [-1.05, 3.38, 38.45], [-2.39, 5.69, 38.45], [-3.72, 3.38, 38.45], [-0.99, 6.58, 37.35], [-2.39, 4.15, 37.11], [-2.34, 2.47, 36.04], [-5.16, 2.58, 36.05], [-3.85, 0.08, 36.02], [-3.79, 1.75, 34.9], [-0.93, 6.5, 34.71], [-2.38, 0.92, 33.76], [-3.77, 3.27, 33.63], [-5.09, 0.92, 33.66], [-2.4, 4.14, 32.81], [0.43, 4.15, 46.38], [-3.75, 0.06, 45.74], [1.86, 5.01, 45.74], [-1.04, 0.1, 45.74], [-0.97, 1.72, 44.59], [1.82, 6.58, 44.49], [0.39, 5.81, 43.31], [-1.0, 3.3, 43.32], [1.87, 3.35, 43.32], [0.42, 4.15, 42.22], [-0.98, 1.73, 41.99], [-0.91, 4.93, 40.88], [0.42, 2.61, 40.88], [1.75, 4.93, 40.88], [1.82, 6.58, 39.8], [0.42, 4.15, 39.54], [3.15, 5.81, 38.45], [-2.39, 0.84, 38.45], [0.49, 5.81, 38.45], [-0.98, 1.72, 37.36], [1.83, 6.57, 37.11], [1.86, 4.92, 36.0], [-0.95, 5.0, 36.06], [0.37, 2.53, 36.03], [0.41, 4.21, 34.83], [-0.91, 1.7, 34.75], [1.81, 3.32, 33.66], [0.45, 5.72, 33.52], [-0.96, 3.38, 33.73], [1.86, 6.63, 32.82]], "relaxed_positions_A": [[-2.1, 6.24, 7.38], [-4.2, 5.03, 8.7], [-2.11, 1.09, 8.9], [-4.21, 0.05, 10.54], [-2.1, 3.64, 10.54], [-2.1, 5.99, 12.31], [-4.2, 2.51, 12.21], [-2.1, 1.21, 13.99], [-4.2, 4.85, 13.99], [-4.2, 0.0, 15.7], [-2.1, 3.64, 15.7], [-4.2, 2.43, 17.42], [-2.1, 6.07, 17.42], [-2.1, 1.21, 19.14], [-4.2, 4.85, 19.14], [-2.1, 3.64, 20.85], [0.0, 0.0, 20.85], [-4.2, 2.43, 22.57], [-2.1, 6.07, 22.57], [-4.2, 4.85, 24.28], [-2.1, 1.21, 24.28], [-2.29, 3.79, 26.34], [-4.2, 7.26, 25.74], [-1.94, 6.19, 27.87], [-4.33, 2.77, 27.98], [-3.0, 4.48, 30.56], [-2.36, -0.02, 30.61], [-1.04, 2.41, 30.53], [2.11, 6.24, 7.38], [0.0, 5.03, 8.7], [-6.31, 1.09, 8.9], [-0.0, 0.05, 10.54], [-6.3, 3.64, 10.54], [2.1, 5.99, 12.31], [0.0, 2.51, 12.21], [-6.3, 1.21, 13.99], [0.0, 4.85, 13.99], [0.0, 0.0, 15.7], [2.1, 3.64, 15.7], [0.0, 2.43, 17.42], [2.1, 6.07, 17.42], [-6.3, 1.21, 19.14], [0.0, 4.85, 19.14], [2.1, 3.64, 20.85], [-4.2, 0.0, 20.85], [0.0, 2.43, 22.57], [2.1, 6.07, 22.57], [0.0, 4.85, 24.28], [-6.3, 1.21, 24.28], [-6.19, 3.68, 26.04], [-0.07, 7.22, 26.0], [2.18, 6.0, 27.66], [-0.14, 2.49, 27.56], [0.1, 4.82, 28.99], [-6.47, 1.56, 30.51], [2.59, 4.39, 30.52], [-3.76, 6.56, 46.3], [0.47, 2.46, 45.67], [-6.53, 0.14, 45.66], [-5.22, 2.5, 45.67], [-5.16, 4.12, 44.51], [-6.57, 1.7, 44.41], [0.41, 0.93, 43.23], [3.22, 5.7, 43.24], [-2.32, 5.75, 43.24], [-3.76, 6.55, 42.14], [-5.17, 4.13, 41.91], [-0.9, 0.05, 40.8], [-3.77, 5.01, 40.8], [-6.64, 0.05, 40.81], [-6.57, 1.7, 39.72], [-3.77, 6.55, 39.46], [-5.24, 0.93, 38.37], [1.83, 3.24, 38.37], [0.5, 0.93, 38.37], [-5.18, 4.13, 37.32], [-6.58, 1.69, 37.01], [-6.5, 0.03, 35.95], [-0.9, 0.14, 35.99], [-3.83, 4.9, 35.97], [-3.76, 6.53, 34.83], [-5.13, 4.11, 34.65], [-2.38, 5.76, 33.63], [0.43, 0.84, 33.58], [3.3, 5.78, 33.6], [-6.54, 1.67, 32.8], [-3.76, 1.7, 46.3], [-3.73, 4.89, 45.67], [-2.33, 2.56, 45.66], [-1.02, 4.93, 45.67], [-0.96, 6.55, 44.51], [-2.37, 4.13, 44.41], [-3.79, 3.36, 43.23], [-5.19, 0.84, 43.24], [-2.32, 0.9, 43.24], [-3.76, 1.69, 42.14], [-0.97, 6.56, 41.91], [-5.1, 2.48, 40.8], [-3.77, 0.16, 40.8], [-2.44, 2.48, 40.81], [-2.36, 4.13, 39.72], [-3.77, 1.7, 39.46], [-1.03, 3.36, 38.37], [-2.37, 5.67, 38.37], [-3.7, 3.36, 38.37], [-0.97, 6.56, 37.32], [-2.36, 4.12, 37.03], [-2.33, 2.45, 35.98], [-5.15, 2.57, 36.0], [-3.84, 0.06, 35.96], [-3.79, 1.73, 34.86], [-0.92, 6.49, 34.65], [-2.38, 0.92, 33.7], [-3.75, 3.25, 33.57], [-5.1, 0.9, 33.61], [-2.38, 4.12, 32.74], [0.44, 4.13, 46.3], [-3.73, 0.03, 45.67], [1.87, 4.99, 45.66], [-1.02, 0.08, 45.67], [-0.96, 1.69, 44.51], [1.84, 6.56, 44.41], [0.41, 5.78, 43.23], [-0.98, 3.27, 43.24], [1.88, 3.32, 43.24], [0.44, 4.12, 42.14], [-0.97, 1.7, 41.91], [-0.9, 4.9, 40.8], [0.44, 2.59, 40.8], [1.77, 4.9, 40.81], [1.84, 6.55, 39.72], [0.44, 4.13, 39.46], [3.17, 5.78, 38.37], [-2.37, 0.81, 38.37], [0.5, 5.78, 38.37], [-0.97, 1.7, 37.32], [1.84, 6.55, 37.02], [1.9, 4.89, 35.94], [-0.93, 5.0, 36.02], [0.38, 2.5, 35.97], [0.43, 4.19, 34.81], [-0.93, 1.7, 34.69], [1.82, 3.32, 33.61], [0.45, 5.67, 33.49], [-0.92, 3.35, 33.72], [1.86, 6.61, 32.78]], "largest_force_eV_per_A": 0.022}, "notes_on_the_results": {"warnings": ["PbS's bare levels, and so the dipole, are those of its partly filled plane, and may be far from a real surface's. So may the line-up, where the crystals hardly bond.", "Spin–orbit coupling may close or invert PbS's gap, so its edges may be out by a few tenths of an eV.", "The joined cell has rearranged, moving an atom of Pb in PbS by 1.7 Å, and another search could end elsewhere.", "The comparison with measurements had no search of the whole zone, and took every spin–orbit shift from r²SCAN, so it doesn't test how the edges of PbS are found here."], "why_null": "Values of electron_barrier_eV, hole_barrier_eV, interface_dipole_eV and work_of_separation_J_per_m2 that aren't known to be sound are left out."}, "run_times": ["structure search with the learned potential PET-MAD and D3 (146 atoms): 396 s on 16 vCPUs (AMD EPYC).", "r²SCAN+rVV10 potentials and edges of a bulk crystal in our DFT code (2 atoms): 5 s on 16 vCPUs (AMD EPYC).", "HSE06 band edges of a bulk crystal in our DFT code (2 atoms): 8 s on 16 vCPUs (AMD EPYC).", "r²SCAN+rVV10 relaxation of a slab in our DFT code, 2 runs (56 to 146 atoms): 47 to 498 s each on 16 vCPUs (AMD EPYC).", "r²SCAN+rVV10 single point of a slab in our DFT code (146 atoms): 465 s on 60 vCPUs (Intel Xeon).", "r²SCAN+rVV10 single point of a slab in our DFT code (56 atoms): 112 s on 16 vCPUs (AMD EPYC).", "r²SCAN+rVV10 relaxation of a slab in our DFT code (90 atoms): 594 s on 16 vCPUs (AMD EPYC).", "r²SCAN+rVV10 single point of a slab in our DFT code (90 atoms): 604 s on 16 vCPUs (AMD EPYC).", "HSE06 band edges of PbS, at listed points and over the zone, in our DFT code (2 atoms): 9 s on 16 vCPUs (AMD EPYC).", "HSE06 band edges of PbS over the zone, without and with spin–orbit coupling, each started from r²SCAN, in our DFT code (2 atoms): 54 s on 16 vCPUs (Intel Xeon)."]}